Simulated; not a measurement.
{"material": "P6₃/mmc Ru(10-10) on R-3m CuFeO₂(11-20)", "family": "metals on semiconductors and insulators", "design": {"substrate": "CuFeO2", "film": "Ru", "fit": 1}, "method": "One abrupt interface between two stoichiometric slabs in vacuum, at 0 K, with the film strained to the substrate. Indices are on the axes of each space group's standard setting. Each crystal was relaxed beforehand in r²SCAN+rVV10 in VASP. The learned potential PET-MAD ranked its faces and endings, and with D3 chose the arrangement, and but for magnetic metals and some other magnets set the film's thinning and inner displacements and each slab's far face, which DFT holds as they are. r²SCAN+rVV10 in our DFT code (PAW, 480 eV, dipole correction) relaxed up to 6 Å on each side of the interface, and the same atoms of each slab alone, for up to three pairs of endings. The values are those of the pair with the highest work of separation less the cost of its two cuts, which is the potential's less what the bare slabs gain in DFT. Band edges are those of the unstrained bulk crystals in HSE06, plus any spin–orbit shift from r²SCAN in VASP, lined up by the atoms' potentials in each slab's middle, and followed to the interface along any field there.", "check_against_measurements": {"summary": "The barriers were compared with published measurements on 249 pairs, whatever face was measured and with a pair's two barriers related by its measured gap, and were 0.45 eV off for electrons and 0.53 for holes (root mean square), with the largest misses on wide gaps. Their differences between two substrates under one metal beat predicting none, though for electrons only narrowly without the gaps of over 5 eV, but those between two metals on one substrate didn't: they were 0.44 eV off against 0.38, though 70% of those measured at 0.2 eV or more had the right sign. The works were compared with those of 62 pairs, mostly from liquid drops on ceramics or glass and then raised by 28% (the median by which the solid metals' calculated surface energies exceed their liquids' measured surface tensions), and were 0.76 J/m² too high on average, most of all on nitrides, SiC and diamond, and their differences were worse than predicting none (1.04 against 0.54 J/m²). The dipole is unchecked. Where two metals' barriers were calculated to differ by 0.65 eV or more, the measured difference was typically a third of that, so a ranking of metals is the calculation's, and may not hold in real contacts. The 25 electron barriers that were calculated at 0.6 eV or less, with 1.5 eV or more for holes, were 0.5 eV too low on average. About a fifth of the library was added after this comparison: most of its magnets, ordered alloys and semimetals, every crystal of over 24 atoms, and those with Pr, Nd or a noble gas. Eleven electron barriers with those metals, seven of them Cr's, were then 0.77 eV off, or 0.43 without Cr on BN, which was 2.2 eV too low. Three more were stopped unfinished.", "properties": {"electron barrier": {"bar": "missed, with an error in a change of substrate of 0.63 eV, against a bar of 0.40 and 1.31 for predicting no change", "least_change_taken_as_resolved": "0.65 eV"}, "hole barrier": {"bar": "missed, with an error in a change of substrate of 0.80 eV, against a bar of 0.40 and 1.71 for predicting no change", "least_change_taken_as_resolved": "0.8 eV"}}, "failed": {"a barrier's change between two metals on one substrate": "an error of 0.44 eV, against a bar of 0.40 and 0.38 for predicting no change", "work of separation": "an error in a change of 1.04 J/m², against a bar of 0.45 and 0.54 for predicting no change"}}, "known_limit": "Against measurements of liquid metals on crystals with a gap, this method's works of separation did worse than predicting no change. They are those of ideal, clean faces, and can be many times the measured ones, above all on diamond, SiC and nitrides. Our DFT code often warns that a k-mesh, which is shifted off Γ, lacks the crystal's symmetry. For 107 bulk crystals with that warning, the HSE06 gaps were within 0.1 eV of VASP's. Its effect on the slabs is untested.", "warnings": ["HSE06 can miss a magnet's gap by over 1 eV. It makes those of iron(III)'s and chromium(III)'s oxides too wide, and those of manganese(II)'s compounds too narrow.", "Nothing tests how far the two crystals would react in time, or whether this interface could be grown. Other faces, endings or oxygen contents can give very different values."], "substrate": {"formula": "CuFeO2", "space_group": "R-3m", "lattice_lengths_A": [3.002, 3.002, 17.233], "face": "(11-20)", "cells_in_the_ending": 1, "outer_planes_before_relaxing": "Cu₂Fe₂O₄, Cu₂Fe₂O₄ at 1.5 Å", "on_the_relaxed_bare_face": "each element's outermost atom lies at a depth of 0.0 Å for O, 0.2 Å for Fe and 0.2 Å for Cu", "hse06_gap_eV": 1.72, "r2scan_rvv10_gap_without_spin_orbit_coupling_eV": 0.54, "spin_orbit_coupling_included": false, "bare_ionisation_energy_eV": 5.46, "bare_electron_affinity_eV": 3.74}, "film": {"formula": "Ru", "space_group": "P6_3/mmc", "lattice_lengths_A": [2.699, 2.699, 4.267], "face": "(10-10)", "cells_in_the_ending": 1, "outer_planes_before_relaxing": "Ru, Ru at 0.8 Å, Ru at 2.3 Å", "note": "The lattice lengths are the unstrained crystal's, and the bare levels the strained film's.", "bare_work_function_eV": 4.9}, "fit": "5 cells of Ru(10-10) on 1 of CuFeO₂(11-20), with [1-213] along [1-100], in 59.7 Å² and 170 atoms; the film is strained by +4.3% and −0.6% in the plane and −0.7% along its normal", "values": {"electron_barrier_eV": 0.68, "hole_barrier_eV": 1.04, "work_of_separation_J_per_m2": 2.52, "shortest_distance_across_A": 2.1, "interface_dipole_eV": 0.48}, "standard_errors": {}, "definitions": {"electron_barrier_eV": "The substrate's conduction edge less the Fermi level.", "hole_barrier_eV": "The Fermi level less the substrate's valence edge.", "work_of_separation_J_per_m2": "The energy to part the interface into two relaxed slabs, with the film still strained.", "shortest_distance_across_A": "The shortest distance between an atom of the substrate and one of the film.", "interface_dipole_eV": "How far joining raises the film's levels against the substrate's, from where a common vacuum level puts them."}, "search": ["the learned potential PET-MAD, with D3's dispersion, relaxed 32 placings, and has a work of separation of 2.32 J/m² for this one", "CuFeO₂ ends, before relaxing and in one cell of its face, in Cu₂Fe₂O₄, Cu₂Fe₂O₄ at 1.5 Å", "Ru ends, before relaxing and in one cell of its face, in Ru, Ru at 0.8 Å, Ru at 2.3 Å", "the potential has no spin, and was given Ga in place of Fe"], "other_endings": [], "bonding": "shortest distance across 2.10 Å (Ru–O, the film's atom first); contacts within 1.17 times their covalent radii and 0.7 Å of both atoms' shortest: Ru–O 6.7 per nm² at 2.10–2.14 Å, Ru–Fe 11.7 per nm² at 2.44–3.03 Å, Ru–Cu 11.7 per nm² at 2.60–3.23 Å", "magnetism": ["bulk CuFeO₂ is antiferromagnetic, with 4.1 µB on Fe, which came lowest from 4 collinear starts in VASP's r²SCAN before it was relaxed, though another nearly ties with it; longer and non-collinear orders weren't tried, and the real crystal's may differ", "in our DFT code's spheres, which differ from VASP's, its magnetic atoms nearest the interface have 3.3 to 3.4 µB on Fe, against 3.6 µB on Fe at the bare face; inside the slab they have 3.9 µB on Fe", "CuFeO₂'s cells are counted as magnetic ones, and its slab's moments needn't cancel", "CuFeO₂'s edges leave out spin–orbit coupling", "with spins started as in the bulk, the joined cell has 3.9 µB, and its parts 0.0"], "moments_of_the_structures_atoms_bohr_magnetons": [-0.0, 3.56, -0.28, -0.28, 0.0, -3.56, 0.28, 0.28, 0.0, 3.87, -0.33, -0.33, -0.0, -3.87, 0.33, 0.33, -0.0, 3.86, -0.3, -0.3, 0.0, -3.86, 0.3, 0.3, -0.0, 3.88, -0.31, -0.31, 0.0, -3.88, 0.31, 0.31, -0.0, 3.86, -0.29, -0.29, 0.0, -3.86, 0.29, 0.29, -0.0, 3.9, -0.29, -0.29, 0.0, -3.9, 0.29, 0.29, 0.0, 3.9, -0.3, -0.3, 0.0, -3.9, 0.3, 0.3, 0.0, 3.9, -0.3, -0.3, 0.0, -3.9, 0.3, 0.3, 0.0, 3.9, -0.3, -0.3, 0.0, -3.9, 0.3, 0.3, 0.0, 3.9, -0.29, -0.29, 0.0, -3.9, 0.29, 0.29, 0.0, 3.89, -0.29, -0.29, 0.0, -3.9, 0.3, 0.3, 0.01, 3.86, -0.28, -0.28, 0.0, -3.89, 0.29, 0.29, 0.01, 3.85, -0.27, -0.27, 0.01, -3.86, 0.28, 0.28, 0.0, 3.8, -0.23, -0.23, 0.0, -3.74, 0.25, 0.25, -0.01, 3.35, -0.08, -0.08, -0.0, -3.26, 0.11, 0.11, 0.49, 0.06, 0.07, -0.04, -0.02, 0.0, -0.05, -0.02, 0.04, 0.07, 0.48, 0.08, 0.05, -0.04, -0.02, 0.02, 0.01, -0.02, 0.06, -0.27, 0.48, 0.09, 0.08, -0.03, -0.02, 0.04, -0.03, 0.04, 0.04, 0.24, 0.49, 0.09, 0.05, -0.05, -0.02, 0.04, 0.01, 0.09, 0.02, 0.24, 0.47, 0.08, 0.07, -0.03, -0.01, 0.02, -0.05, 0.04, 0.11, -0.33], "structure": {"cell_A": [[5.199, 0.0, 0.0], [-1.733, 11.488, 0.0], [0.0, 0.0, 46.08]], "symbols": "Cu Fe O O Cu Fe O O Cu Fe O O Cu Fe O O Cu Fe O O Cu Fe O O Cu Fe O O Cu Fe O O Cu Fe O O Cu Fe O O Cu Fe O O Cu Fe O O Cu Fe O O Cu Fe O O Cu Fe O O Cu Fe O O Cu Fe O O Cu Fe O O Cu Fe O O Cu Fe O O Cu Fe O O Cu Fe O O Cu Fe O O Cu Fe O O Cu Fe O O Cu Fe O O Cu Fe O O Cu Fe O O Cu Fe O O Cu Fe O O Ru Ru Ru Ru Ru Ru Ru Ru Ru Ru Ru Ru Ru Ru Ru Ru Ru Ru Ru Ru Ru Ru Ru Ru Ru Ru Ru Ru Ru Ru Ru Ru Ru Ru Ru Ru Ru Ru Ru Ru Ru Ru Ru Ru Ru Ru Ru Ru Ru Ru", "substrate_atoms": 120, "positions_from_the_learned_potential_A": [[3.47, 2.87, 7.06], [1.73, 5.74, 7.13], [3.66, 1.0, 6.93], [-0.2, 10.48, 6.93], [-0.0, 8.61, 7.06], [3.47, 11.48, 7.13], [0.2, 6.74, 6.93], [3.27, 4.73, 6.93], [0.87, 2.87, 8.53], [4.33, 5.74, 8.28], [0.93, 1.03, 8.45], [2.54, 10.45, 8.45], [2.6, 8.61, 8.53], [0.87, 11.49, 8.28], [2.66, 6.78, 8.45], [0.81, 4.7, 8.45], [3.47, 2.87, 9.88], [1.73, 5.74, 9.92], [3.48, 1.0, 9.86], [-0.02, 10.48, 9.86], [0.0, 8.61, 9.88], [3.47, 11.49, 9.92], [0.02, 6.75, 9.86], [3.45, 4.74, 9.86], [0.87, 2.87, 11.37], [4.33, 5.75, 11.32], [0.87, 1.01, 11.37], [2.59, 10.48, 11.37], [2.6, 8.62, 11.37], [2.6, 0.0, 11.32], [2.61, 6.76, 11.37], [0.86, 4.73, 11.37], [3.47, 2.87, 12.8], [1.73, 5.74, 12.8], [3.47, 1.05, 12.8], [0.0, 10.44, 12.8], [0.0, 8.62, 12.8], [0.0, 0.0, 12.8], [0.0, 6.79, 12.8], [3.47, 4.69, 12.8], [0.87, 2.87, 14.3], [-0.87, 5.74, 14.3], [0.87, 1.05, 14.3], [2.6, 10.44, 14.3], [2.6, 8.62, 14.3], [2.6, 0.0, 14.3], [2.6, 6.79, 14.3], [0.87, 4.69, 14.3], [3.47, 2.87, 15.8], [1.73, 5.74, 15.8], [3.47, 1.05, 15.8], [0.0, 10.44, 15.8], [0.0, 8.62, 15.8], [0.0, 0.0, 15.8], [0.0, 6.79, 15.8], [3.47, 4.69, 15.8], [0.87, 2.87, 17.3], [-0.87, 5.74, 17.3], [0.87, 1.05, 17.3], [2.6, 10.44, 17.3], [2.6, 8.62, 17.3], [2.6, 0.0, 17.3], [2.6, 6.79, 17.3], [0.87, 4.69, 17.3], [3.47, 2.87, 18.81], [1.73, 5.74, 18.81], [3.47, 1.05, 18.81], [0.0, 10.44, 18.81], [0.0, 8.62, 18.81], [0.0, 0.0, 18.81], [0.0, 6.79, 18.81], [3.47, 4.69, 18.81], [0.87, 2.87, 20.31], [-0.87, 5.74, 20.31], [0.87, 1.05, 20.31], [2.6, 10.44, 20.31], [2.6, 8.62, 20.31], [2.6, 0.0, 20.31], [2.6, 6.79, 20.31], [0.87, 4.69, 20.31], [3.47, 2.87, 21.81], [1.73, 5.74, 21.81], [3.47, 1.05, 21.81], [0.0, 10.44, 21.81], [0.0, 8.62, 21.81], [0.0, 0.0, 21.81], [0.0, 6.79, 21.81], [3.47, 4.69, 21.81], [0.87, 2.87, 23.24], [-0.86, 5.74, 23.24], [0.86, 1.01, 23.27], [2.6, 10.48, 23.27], [2.61, 8.62, 23.24], [2.6, 0.0, 23.26], [2.61, 6.76, 23.25], [0.87, 4.73, 23.26], [3.46, 2.87, 24.72], [1.74, 5.75, 24.72], [3.46, 1.01, 24.73], [-0.01, 10.49, 24.73], [-0.0, 8.63, 24.72], [5.19, 0.01, 24.76], [0.01, 6.77, 24.7], [3.47, 4.73, 24.7], [0.88, 2.87, 26.35], [-0.86, 5.76, 26.13], [0.83, 1.0, 26.25], [2.63, 10.5, 26.26], [2.61, 8.64, 26.37], [0.85, 11.48, 26.22], [2.58, 6.78, 26.19], [0.91, 4.73, 26.2], [3.51, 2.96, 27.56], [1.74, 5.76, 27.67], [3.33, 1.14, 27.56], [0.13, 10.37, 27.62], [-0.03, 8.56, 27.58], [5.17, 0.04, 27.77], [-0.02, 6.72, 27.56], [3.52, 4.79, 27.56], [0.39, 8.02, 39.15], [-0.82, 5.73, 38.53], [1.09, 6.88, 37.01], [-0.13, 4.58, 36.25], [0.39, 8.03, 34.66], [-0.82, 5.73, 33.92], [1.07, 6.89, 32.38], [-0.12, 4.59, 31.59], [0.36, 8.0, 30.13], [-0.83, 5.73, 29.27], [-1.0, 10.32, 39.15], [3.0, 8.03, 38.53], [-0.3, 9.17, 37.01], [3.69, 6.88, 36.25], [-0.99, 10.33, 34.66], [2.99, 8.02, 33.92], [-0.3, 9.18, 32.34], [3.67, 6.86, 31.59], [-1.07, 10.31, 30.09], [2.94, 8.04, 29.36], [4.55, 1.13, 39.15], [1.61, 10.32, 38.53], [-1.68, 11.47, 37.01], [2.3, 9.17, 36.25], [4.55, 1.14, 34.66], [1.6, 10.33, 33.91], [-1.69, 11.47, 32.33], [2.28, 9.17, 31.58], [4.62, 1.14, 30.09], [1.51, 10.26, 29.33], [3.16, 3.43, 39.15], [1.96, 1.13, 38.53], [3.86, 2.28, 37.01], [0.91, 11.47, 36.25], [3.16, 3.43, 34.66], [1.95, 1.13, 33.91], [3.86, 2.29, 32.35], [0.91, 11.48, 31.54], [3.19, 3.45, 30.12], [2.05, 1.21, 29.33], [1.78, 5.73, 39.15], [0.57, 3.43, 38.53], [2.48, 4.58, 37.01], [1.26, 2.28, 36.25], [1.78, 5.73, 34.66], [0.56, 3.43, 33.92], [2.48, 4.57, 32.38], [1.28, 2.29, 31.58], [1.77, 5.73, 30.13], [0.6, 3.41, 29.36]], "relaxed_positions_A": [[3.47, 2.87, 7.06], [1.73, 5.74, 7.13], [3.66, 1.0, 6.93], [-0.2, 10.48, 6.93], [-0.0, 8.61, 7.06], [3.47, 11.48, 7.13], [0.2, 6.74, 6.93], [3.27, 4.73, 6.93], [0.87, 2.87, 8.53], [4.33, 5.74, 8.28], [0.93, 1.03, 8.45], [2.54, 10.45, 8.45], [2.6, 8.61, 8.53], [0.87, 11.49, 8.28], [2.66, 6.78, 8.45], [0.81, 4.7, 8.45], [3.47, 2.87, 9.88], [1.73, 5.74, 9.92], [3.48, 1.0, 9.86], [-0.02, 10.48, 9.86], [0.0, 8.61, 9.88], [3.47, 11.49, 9.92], [0.02, 6.75, 9.86], [3.45, 4.74, 9.86], [0.87, 2.87, 11.37], [4.33, 5.75, 11.32], [0.87, 1.01, 11.37], [2.59, 10.48, 11.37], [2.6, 8.62, 11.37], [2.6, 0.0, 11.32], [2.61, 6.76, 11.37], [0.86, 4.73, 11.37], [3.47, 2.87, 12.8], [1.73, 5.74, 12.8], [3.47, 1.05, 12.8], [0.0, 10.44, 12.8], [0.0, 8.62, 12.8], [0.0, 0.0, 12.8], [0.0, 6.79, 12.8], [3.47, 4.69, 12.8], [0.87, 2.87, 14.3], [-0.87, 5.74, 14.3], [0.87, 1.05, 14.3], [2.6, 10.44, 14.3], [2.6, 8.62, 14.3], [2.6, 0.0, 14.3], [2.6, 6.79, 14.3], [0.87, 4.69, 14.3], [3.47, 2.87, 15.8], [1.73, 5.74, 15.8], [3.47, 1.05, 15.8], [0.0, 10.44, 15.8], [0.0, 8.62, 15.8], [0.0, 0.0, 15.8], [0.0, 6.79, 15.8], [3.47, 4.69, 15.8], [0.87, 2.87, 17.3], [-0.87, 5.74, 17.3], [0.87, 1.05, 17.3], [2.6, 10.44, 17.3], [2.6, 8.62, 17.3], [2.6, 0.0, 17.3], [2.6, 6.79, 17.3], [0.87, 4.69, 17.3], [3.47, 2.87, 18.81], [1.73, 5.74, 18.81], [3.47, 1.05, 18.81], [0.0, 10.44, 18.81], [0.0, 8.62, 18.81], [0.0, 0.0, 18.81], [0.0, 6.79, 18.81], [3.47, 4.69, 18.81], [0.87, 2.87, 20.31], [-0.87, 5.74, 20.31], [0.87, 1.05, 20.31], [2.6, 10.44, 20.31], [2.6, 8.62, 20.31], [2.6, 0.0, 20.31], [2.6, 6.79, 20.31], [0.87, 4.69, 20.31], [3.47, 2.87, 21.81], [1.73, 5.74, 21.81], [3.47, 1.05, 21.81], [0.0, 10.44, 21.81], [0.0, 8.62, 21.81], [0.0, 0.0, 21.81], [0.0, 6.79, 21.81], [3.47, 4.69, 21.81], [0.87, 2.87, 23.27], [-0.86, 5.74, 23.26], [0.87, 1.05, 23.31], [2.6, 10.44, 23.31], [2.61, 8.62, 23.27], [2.6, 0.0, 23.3], [2.61, 6.81, 23.28], [0.87, 4.68, 23.29], [3.47, 2.86, 24.77], [1.74, 5.75, 24.77], [3.47, 1.05, 24.8], [-0.0, 10.44, 24.8], [-0.0, 8.63, 24.77], [5.2, 0.0, 24.83], [0.02, 6.82, 24.75], [3.46, 4.67, 24.75], [0.83, 2.87, 26.42], [-0.86, 5.75, 26.16], [0.84, 1.05, 26.33], [2.64, 10.45, 26.34], [2.66, 8.63, 26.42], [0.87, 11.49, 26.29], [2.62, 6.83, 26.24], [0.87, 4.67, 26.24], [3.49, 2.97, 27.61], [1.75, 5.75, 27.74], [3.31, 1.16, 27.71], [0.18, 10.34, 27.73], [-0.02, 8.53, 27.62], [5.21, 0.01, 27.86], [0.01, 6.71, 27.68], [3.48, 4.79, 27.68], [0.38, 8.03, 39.17], [-0.83, 5.73, 38.55], [1.08, 6.88, 37.03], [-0.14, 4.58, 36.27], [0.38, 8.03, 34.68], [-0.83, 5.73, 33.94], [1.08, 6.9, 32.39], [-0.13, 4.59, 31.61], [0.34, 8.02, 30.14], [-0.83, 5.73, 29.33], [-1.0, 10.32, 39.17], [2.99, 8.03, 38.55], [-0.31, 9.18, 37.03], [3.68, 6.88, 36.27], [-1.0, 10.33, 34.68], [2.98, 8.03, 33.95], [-0.31, 9.17, 32.38], [3.67, 6.88, 31.61], [-1.06, 10.32, 30.09], [2.92, 8.0, 29.36], [4.54, 1.13, 39.17], [1.6, 10.33, 38.55], [-1.69, 11.47, 37.03], [2.29, 9.18, 36.27], [4.54, 1.14, 34.68], [1.6, 10.33, 33.93], [-1.7, 11.48, 32.34], [2.27, 9.17, 31.59], [4.6, 1.15, 30.1], [1.56, 10.32, 29.36], [3.15, 3.43, 39.17], [1.95, 1.14, 38.55], [3.85, 2.28, 37.03], [0.9, 11.47, 36.27], [3.16, 3.44, 34.68], [1.94, 1.13, 33.93], [3.85, 2.3, 32.38], [0.9, 11.48, 31.59], [3.2, 3.44, 30.14], [1.97, 1.15, 29.37], [1.77, 5.73, 39.17], [0.56, 3.43, 38.55], [2.47, 4.58, 37.03], [1.25, 2.28, 36.27], [1.77, 5.73, 34.68], [0.56, 3.44, 33.95], [2.46, 4.57, 32.39], [1.27, 2.29, 31.6], [1.77, 5.73, 30.18], [0.61, 3.46, 29.36]], "largest_force_eV_per_A": 0.057}, "run_times": ["structure search with the learned potential PET-MAD and D3 (170 atoms): 396 s on 16 vCPUs (AMD EPYC).", "r²SCAN+rVV10 potentials and edges of a bulk crystal in our DFT code (8 atoms): 10 s on 16 vCPUs (Intel Xeon).", "HSE06 band edges of a bulk crystal in our DFT code (8 atoms): 15 s on 16 vCPUs (AMD EPYC).", "r²SCAN+rVV10 relaxation of a slab in our DFT code, 3 runs (50 to 170 atoms): 56 to 2,683 s each on 16 vCPUs (AMD EPYC).", "r²SCAN+rVV10 single point of a slab in our DFT code (170 atoms): 639 s on 60 vCPUs (Intel Xeon).", "r²SCAN+rVV10 single point of a slab in our DFT code, 2 runs (50 to 120 atoms): 34 to 311 s each on 16 vCPUs (AMD EPYC, Intel Xeon)."]}